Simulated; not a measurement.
{"material": "P4/mmm MnPd(110) on Pnma MoO₃(100)", "family": "metals on semiconductors and insulators", "design": {"substrate": "MoO3", "film": "MnPd", "fit": 1}, "method": "One abrupt interface between two stoichiometric slabs in vacuum, at 0 K, with the film strained to the substrate. Indices are on the axes of each space group's standard setting. Each crystal was relaxed beforehand in r²SCAN+rVV10 in VASP. The learned potential PET-MAD ranked its faces and endings, and with D3 chose the arrangement, and but for magnetic metals and some other magnets set the film's thinning and inner displacements and each slab's far face, which DFT holds as they are. r²SCAN+rVV10 in our DFT code (PAW, 480 eV, dipole correction) relaxed up to 6 Å on each side of the interface, and the same atoms of each slab alone, for up to three pairs of endings. The values are those of the pair with the highest work of separation less the cost of its two cuts, which is the potential's less what the bare slabs gain in DFT. Band edges are those of the unstrained bulk crystals in HSE06, plus any spin–orbit shift from r²SCAN in VASP, lined up by the atoms' potentials in each slab's middle, and followed to the interface along any field there.", "check_against_measurements": {"summary": "The barriers were compared with published measurements on 249 pairs, whatever face was measured and with a pair's two barriers related by its measured gap, and were 0.45 eV off for electrons and 0.53 for holes (root mean square), with the largest misses on wide gaps. Their differences between two substrates under one metal beat predicting none, though for electrons only narrowly without the gaps of over 5 eV, but those between two metals on one substrate didn't: they were 0.44 eV off against 0.38, though 70% of those measured at 0.2 eV or more had the right sign. The works were compared with those of 62 pairs, mostly from liquid drops on ceramics or glass and then raised by 28% (the median by which the solid metals' calculated surface energies exceed their liquids' measured surface tensions), and were 0.76 J/m² too high on average, most of all on nitrides, SiC and diamond, and their differences were worse than predicting none (1.04 against 0.54 J/m²). The dipole is unchecked. Where two metals' barriers were calculated to differ by 0.65 eV or more, the measured difference was typically a third of that, so a ranking of metals is the calculation's, and may not hold in real contacts. The 25 electron barriers that were calculated at 0.6 eV or less, with 1.5 eV or more for holes, were 0.5 eV too low on average. About a fifth of the library was added after this comparison: most of its magnets, ordered alloys and semimetals, every crystal of over 24 atoms, and those with Pr, Nd or a noble gas. Eleven electron barriers with those metals, seven of them Cr's, were then 0.77 eV off, or 0.43 without Cr on BN, which was 2.2 eV too low. Three more were stopped unfinished.", "properties": {"electron barrier": {"bar": "missed, with an error in a change of substrate of 0.63 eV, against a bar of 0.40 and 1.31 for predicting no change", "least_change_taken_as_resolved": "0.65 eV"}, "hole barrier": {"bar": "missed, with an error in a change of substrate of 0.80 eV, against a bar of 0.40 and 1.71 for predicting no change", "least_change_taken_as_resolved": "0.8 eV"}}, "failed": {"a barrier's change between two metals on one substrate": "an error of 0.44 eV, against a bar of 0.40 and 0.38 for predicting no change", "work of separation": "an error in a change of 1.04 J/m², against a bar of 0.45 and 0.54 for predicting no change"}}, "known_limit": "Against measurements of liquid metals on crystals with a gap, this method's works of separation did worse than predicting no change. They are those of ideal, clean faces, and can be many times the measured ones, above all on diamond, SiC and nitrides.", "warnings": ["r²SCAN often makes a magnetic metal's moments too large, as it may MnPd's.", "Nothing tests how far the two crystals would react in time, or whether this interface could be grown. Other faces, endings or oxygen contents can give very different values."], "caution": "Some of these results are doubtful; see the notes after them.", "substrate": {"formula": "MoO3", "space_group": "Pnma", "lattice_lengths_A": [13.616, 3.687, 3.901], "face": "(100)", "cells_in_the_ending": 1, "outer_planes_before_relaxing": "O, MoO at 1.8 Å, O at 2.2 Å", "on_the_relaxed_bare_face": "each element's outermost atom lies at a depth of 0.0 Å for O and 1.7 Å for Mo", "hse06_gap_eV": 3.2, "r2scan_rvv10_gap_without_spin_orbit_coupling_eV": 2.25, "spin_orbit_coupling_included": true, "bare_ionisation_energy_eV": 9.57, "bare_electron_affinity_eV": 6.36}, "film": {"formula": "MnPd", "space_group": "P4/mmm", "lattice_lengths_A": [2.842, 2.842, 3.6], "face": "(110)", "cells_in_the_ending": 1, "outer_planes_before_relaxing": "MnPd, MnPd at 2.0 Å", "on_the_relaxed_bare_face": "each element's outermost atom lies at a depth of 0.0 Å for Mn and 0.1 Å for Pd", "note": "The lattice lengths are the unstrained crystal's, and the bare levels the strained film's.", "bare_work_function_eV": 4.22}, "fit": "1 cell of MnPd(110) on 1 of MoO₃(100), with [001] along [010], in 14.4 Å² and 36 atoms; the film is strained by +2.4% and −2.9% in the plane and +0.3% along its normal", "values": {"electron_barrier_eV": 0.28, "hole_barrier_eV": 2.92, "work_of_separation_J_per_m2": 1.57, "shortest_distance_across_A": 1.94, "interface_dipole_eV": -2.42}, "standard_errors": {"electron_barrier_eV": 0.2, "hole_barrier_eV": 0.2, "interface_dipole_eV": 0.2}, "definitions": {"electron_barrier_eV": "The substrate's conduction edge less the Fermi level.", "hole_barrier_eV": "The Fermi level less the substrate's valence edge.", "work_of_separation_J_per_m2": "The energy to part the interface into two relaxed slabs, with the film still strained.", "shortest_distance_across_A": "The shortest distance between an atom of the substrate and one of the film.", "interface_dipole_eV": "How far joining raises the film's levels against the substrate's, from where a common vacuum level puts them.", "standard_errors": "Rough allowances for tied endings, a field in a slab, charge in r²SCAN's bands or a semimetal's gap on the k-mesh. They aren't statistical, and leave out the method's own error."}, "search": ["the learned potential PET-MAD, with D3's dispersion, relaxed 32 placings, and has a work of separation of 2.38 J/m² for this one", "MoO₃ ends, before relaxing and in one cell of its face, in O, MoO at 1.8 Å, O at 2.2 Å", "MnPd ends, before relaxing and in one cell of its face, in MnPd, MnPd at 2.0 Å", "MnPd's (110) is (100) on the fcc-like axes that are often used for it", "the potential has no spin, and was given V in place of Mn", "in the search, magnetic MnPd kept its bulk's structure throughout"], "other_endings": [], "bonding": "shortest distance across 1.94 Å (Mn–O, the film's atom first); contacts within 1.17 times their covalent radii and 0.7 Å of both atoms' shortest: Mn–O 7.0 per nm² at 1.94 Å", "magnetism": ["bulk MnPd is antiferromagnetic, with 4.1 µB on Mn, which came lowest from 6 collinear starts in VASP's r²SCAN before it was relaxed, by 89 meV for each magnetic atom; longer and non-collinear orders weren't tried, and the real crystal's may differ", "in our DFT code's spheres, which differ from VASP's, its magnetic atoms nearest the interface have 3.6 µB on Mn, against 4.3 µB on Mn at the bare face; inside the slab they have 4.1 µB on Mn", "MnPd's cells are counted as magnetic ones, and its slab's moments needn't cancel", "with spins started as in the bulk, the joined cell has −0.2 µB, and its parts 0.0"], "moments_of_the_structures_atoms_bohr_magnetons": [0.0, -0.0, -0.0, -0.0, -0.0, -0.0, -0.0, 0.0, -0.0, -0.0, 0.0, 0.0, 0.0, 0.0, -0.0, 0.0, 0.0, -0.01, -0.0, 0.0, 0.01, 0.01, 0.04, -0.01, -0.1, -4.32, 4.08, -0.01, -0.02, -4.08, 4.06, 0.03, -0.01, -4.03, 3.6, 0.07], "structure": {"cell_A": [[3.687, 0.0, 0.0], [0.0, 3.901, 0.0], [0.0, 0.0, 44.8]], "symbols": "O Mo O O O O Mo O O Mo O O O O Mo O O Mo O O O O Mo O Pd Mn Mn Pd Pd Mn Mn Pd Pd Mn Mn Pd", "substrate_atoms": 24, "positions_from_the_learned_potential_A": [[0.92, 0.11, 6.54], [0.92, 0.28, 8.2], [0.92, 2.02, 8.41], [2.76, 3.89, 8.74], [0.92, 0.0, 10.57], [2.76, 1.88, 10.87], [2.76, 3.61, 11.1], [2.77, 3.77, 12.77], [0.92, 1.82, 13.36], [0.92, 1.65, 15.03], [0.92, 3.82, 15.25], [2.77, 1.95, 15.56], [0.92, 1.95, 17.38], [2.77, 0.08, 17.69], [2.77, 2.25, 17.91], [2.77, 2.08, 19.58], [0.92, 0.13, 20.17], [0.92, 0.3, 21.82], [0.92, 2.04, 22.07], [2.77, 0.01, 22.44], [0.92, 0.05, 24.22], [2.77, 1.89, 24.57], [2.77, 3.64, 24.58], [2.77, 3.83, 26.42], [0.92, 0.06, 38.26], [2.76, 2.01, 38.26], [2.76, 0.06, 36.25], [0.92, 2.01, 36.25], [0.92, 0.06, 34.23], [2.76, 2.01, 34.23], [2.76, 0.06, 32.22], [0.92, 2.01, 32.22], [0.92, 0.06, 30.2], [2.76, 2.01, 30.2], [2.76, 0.06, 28.19], [0.92, 2.01, 28.19]], "relaxed_positions_A": [[0.92, 0.11, 6.54], [0.92, 0.28, 8.2], [0.92, 2.02, 8.41], [2.76, 3.89, 8.74], [0.92, 0.0, 10.57], [2.76, 1.88, 10.87], [2.76, 3.61, 11.1], [2.77, 3.77, 12.77], [0.92, 1.82, 13.36], [0.92, 1.65, 15.03], [0.92, 3.82, 15.25], [2.77, 1.95, 15.56], [0.92, 1.95, 17.38], [2.77, 0.08, 17.69], [2.77, 2.25, 17.91], [2.77, 2.08, 19.58], [0.92, 0.13, 20.17], [0.92, 0.3, 21.83], [0.92, 2.05, 22.04], [2.77, 0.05, 22.42], [0.92, -0.02, 24.16], [2.77, 1.93, 24.58], [2.76, 3.73, 24.67], [2.76, 3.88, 26.42], [0.92, 0.13, 38.51], [2.76, 2.08, 38.51], [2.76, 0.13, 36.49], [0.92, 2.08, 36.49], [0.92, 0.13, 34.48], [2.76, 2.08, 34.48], [2.76, 0.13, 32.44], [0.92, 2.08, 32.47], [0.92, 0.13, 30.46], [2.76, 2.08, 30.43], [2.76, 0.13, 28.35], [0.92, 2.07, 28.56]], "largest_force_eV_per_A": 0.077}, "notes_on_the_results": {"warnings": ["The Fermi level has reached r²SCAN's own conduction band, whose carriers hold it back, so the barriers are less sure. The edges are read just behind the relaxed atoms."]}, "run_times": ["structure search with the learned potential PET-MAD and D3 (36 atoms): 79 s on 16 vCPUs (Intel Xeon).", "r²SCAN+rVV10 potentials and edges of a bulk crystal in our DFT code (16 atoms): 6 s on 16 vCPUs (AMD EPYC).", "HSE06 band edges of a bulk crystal in our DFT code (16 atoms): 13 s on 16 vCPUs (Intel Xeon).", "r²SCAN+rVV10 relaxation of a slab in our DFT code, 3 runs (12 to 36 atoms): 23 to 218 s each on 16 vCPUs (AMD EPYC, Intel Xeon).", "r²SCAN+rVV10 single point of a slab in our DFT code, 3 runs (12 to 36 atoms): 22 to 246 s each on 16 vCPUs (Intel Xeon)."]}